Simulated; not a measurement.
{"series": "Single impacts of an atom at 5 eV on Si(100)-(2×1), with one Br on each dimer atom, along the normal, aimed at a point 0.1 Å from the highest Si atom", "what_changes": "the projectile", "about": "These values are gathered from the members' own records, and the series may have further members that aren't given here. A pair of members is compared in the methods that have both. The methods disagree on it if two put it in opposite orders, each by more than any stated margin, and it's otherwise too close to tell if one is within that margin. Signs are counted likewise. A percentage is null where the mean size is within the margin. Agreement between methods doesn't show that they're right.", "quantities": [{"quantity": "the share of its energy that the projectile takes away, in %", "methods_and_checks": ["Each value is from one trajectory of a neutral atom into a slab at rest, by Born–Oppenheimer dynamics in VASP in the functional that is named. It hasn't been checked against measurements. The periodic cells are small, which can change what leaves and the damage. Such cells were tested against much larger ones with Ar, on a learned potential. Where either cell lost an atom off its top, both lost as many in about 70%. The counts of broken bonds differed by 28% of their mean. Bonds are judged by distance."], "members": [{"member": "H", "note": "In r²SCAN: The H stays, and once relaxed lies 0.4 Å beneath the host's top, bonded to 2 Si (1.64 to 1.65 Å). Nothing leaves within 144 fs. Once relaxed, atoms of the slab that have moved by over 1 Å: none. The furthest move is 0.52 Å. Bonds between its remaining atoms that are broken: 1 Si–Si. New ones: none. Its own record lists a doubt.", "r²SCAN": 0.0}, {"member": "F", "note": "In r²SCAN: The F is reflected, and keeps 2.42 eV (48.4% of its energy). Nothing else leaves within 541 fs. No bond is left broken or new.", "r²SCAN": 48.4}, {"member": "Cl", "note": "In r²SCAN: The Cl is reflected, and keeps 1.24 eV (24.7% of its energy). Nothing else leaves within 486 fs. No bond is left broken or new.", "r²SCAN": 24.7}]}, {"quantity": "the projectile's greatest depth beneath the host's highest atom, in Å", "methods_and_checks": ["Each value is from one trajectory of a neutral atom into a slab at rest, by Born–Oppenheimer dynamics in VASP in the functional that is named. It hasn't been checked against measurements."], "members": [{"member": "H", "note": "Its own record lists a doubt.", "r²SCAN": 3.38}, {"member": "F", "r²SCAN": -3.18}, {"member": "Cl", "r²SCAN": -3.56}]}, {"quantity": "the greatest kinetic energy of any of the slab's atoms, in eV", "methods_and_checks": ["Each value is from one trajectory of a neutral atom into a slab at rest, by Born–Oppenheimer dynamics in VASP in the functional that is named. It hasn't been checked against measurements."], "members": [{"member": "H", "note": "Its own record lists a doubt.", "r²SCAN": 0.34}, {"member": "F", "r²SCAN": 1.97}, {"member": "Cl", "r²SCAN": 2.82}]}, {"quantity": "the potential energy at the step with the greatest force on the projectile, in eV", "methods_and_checks": ["Single points in VASP on structures from one r²SCAN trajectory for each member, counted from the slab at rest and the projectile far away. All the methods share those structures, and what an impact leaves is partly chance, so their agreement doesn't make a jump between members a trend. No such energy has been checked against a measurement."], "members": [{"member": "H", "note": "Its own record lists a doubt.", "r²SCAN": 4.04, "r²SCAN+rVV10": 3.99, "PBEsol": 3.69, "RPBE": 4.13}, {"member": "F", "r²SCAN": 2.8, "r²SCAN+rVV10": 2.73, "PBEsol": 2.02, "RPBE": 2.93}, {"member": "Cl", "r²SCAN": 2.95, "r²SCAN+rVV10": 2.84, "PBEsol": 2.26, "RPBE": 3.08}], "agreement": {"margin": 0.2, "all methods": {"on_each_member's_sign": {"agree": 3, "disagree": 0}, "on_each_pair's_order": {"agree": 2, "disagree": 0, "too_close_to_tell": 1}}, "r²SCAN+rVV10 against r²SCAN": {"on_each_member's_sign": {"agree": 3, "disagree": 0}, "on_each_pair's_order": {"agree": 2, "disagree": 0, "too_close_to_tell": 1}, "mean_difference": -0.0767, "mean_absolute_difference_as_percent_of_the_mean_size": 2.3, "mean_absolute_difference_in_changes_between_members_as_percent_of_their_mean_size": 4.8}, "PBEsol against r²SCAN": {"on_each_member's_sign": {"agree": 3, "disagree": 0}, "on_each_pair's_order": {"agree": 2, "disagree": 0, "too_close_to_tell": 1}, "mean_difference": -0.607, "mean_absolute_difference_as_percent_of_the_mean_size": 18.6, "mean_absolute_difference_in_changes_between_members_as_percent_of_their_mean_size": 34.7}, "RPBE against r²SCAN": {"on_each_member's_sign": {"agree": 3, "disagree": 0}, "on_each_pair's_order": {"agree": 2, "disagree": 0, "too_close_to_tell": 1}, "mean_difference": 0.117, "mean_absolute_difference_as_percent_of_the_mean_size": 3.6, "mean_absolute_difference_in_changes_between_members_as_percent_of_their_mean_size": 3.2}}}]}